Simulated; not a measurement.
{"formula": "Ti3NbGa2", "space_group": "P-3m1", "property": "a calculation that gave no result", "of": {"calculation": "magnetocrystalline anisotropy", "settings": {"functional": "r2SCAN", "self-consistent": false}}, "method": {"name": "magnetocrystalline anisotropy, for the crystal as relaxed in r²SCAN", "program": "dft"}, "caution": "The crystal's structure or ground state is in some doubt; see the notes after the results.", "structure": {"cell": {"a": 4.538, "c": 5.419}, "sites": [["Ti", "1a", 0, 0, 0], ["Ti", "2d", "1/3", "2/3", 0.2708], ["Nb", "1b", 0, 0, 0.5], ["Ga", "2d", "1/3", "2/3", 0.7639]], "relaxed_in": "r²SCAN", "starting_structure": "a guess, made by putting other elements into another crystal's structure, and relaxing or resizing it with learned potentials"}, "ground_state": {"method": "r²SCAN", "program": "dft", "energy_above_hull_meV_per_atom": 0, "magnetic_order": "antiferromagnetic"}, "notes_on_the_results": {"notes": ["The anisotropy is not settled, since the spins' response to spin–orbit coupling could not be solved.", "The remaining notes are on the crystal's structure and ground state.", "DFT often gives a metal weak moments that the real one lacks, so this one's may not be real."]}, "run_times": {"this_calculation": ["r²SCAN single point with force-theorem magnetic anisotropy, stopped by an error (12 atoms, 192 k-points, spin-polarised): 46 s on 16 vCPUs (AMD EPYC)."]}}